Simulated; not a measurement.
{"formula": "Ra2CeO4", "space_group": "Pbam", "property": "orbital make-up of the electronic states", "method": {"name": "r²SCAN, with Löwdin's projections of the states", "program": "our DFT code", "known_error": "In our tests on 61 crystals, our DFT code and VASP agreed within 0.05 eV on a centre and 1 point on a share nine times in ten, but another choice of orbitals often changes a share by 10 to 60% of itself, and typically moves a centre by 0.1 eV, or by 0.3 for an early metal's d and 0.7 for a metal's p."}, "notes": ["Our DFT code projects the states on free atoms' orbitals, made orthogonal by Löwdin's method, and our own script averages over energy, so counts and shares are approximate.", "A shell's centre is the mean energy of the middle 80% of its filled states, over all its element's atoms, and its marks are the means around their 10% and 90% points. Its count includes its share of the bonds, so a formally empty shell has one too.", "What a shell has below the lowest energy that is counted, as in the 2s bands of N, O and F, is left out, so its count can be short.", "Energies are from the valence-band top, and states are counted down to −12 eV. A shell may have gaps between its marks, so its centre is a mean and needn't be a level. Weight in a distant band can pull a mark far out, and the centre too.", "The shares of the highest filled and the lowest empty state are means over any states that are degenerate with them. Those within 0.3 eV can differ, since a flatter band nearby can outweigh that state.", "The rest of the states lies in shells that aren't named, such as most elements' outer s, or in no orbital, as between the atoms. Most metals' empty p shells aren't projected on, so their neighbours' counts and shares take in part of that weight.", "The empty d shell of Ra is projected on for the shares, and not for the counts.", "The d shells of Ra and Ce are wide enough to take in part of the neighbours' states, so their weight in the filled states can be too high.", "These states are calculated without spin–orbit coupling, which would split Ce 4f.", "The remaining notes are on the crystal's structure and ground state.", "Nearly all the compounds of Ra from which the hull is built are copies of like elements' compounds, so a missing competing phase is likelier than usual.", "The gap in r²SCAN is typically 20 to 30% too narrow, by our tests.", "With spin–orbit coupling a gap in r²SCAN is usually too narrow, so it needn't be nearer the real one than the gap without."], "values": {"filled_shells": {"Ce 5d": {"electrons_per_atom": 1.5, "centre_eV": -1.77, "lower_mark_eV": -3.3, "upper_mark_eV": -0.9}, "Ce 4f": {"electrons_per_atom": 0.9, "centre_eV": -0.62, "lower_mark_eV": -1.4, "upper_mark_eV": -0.2}, "O 2p": {"electrons_per_atom": 5.0, "centre_eV": -1.1, "lower_mark_eV": -2.1, "upper_mark_eV": -0.3}}, "shares_within_0.3_eV_of_the_valence_band_top_percent": {"O 2p": 81, "Ce 4f": 8, "Ra 6d": 3, "Ce 5d": 1, "the rest": 8}, "shares_within_0.3_eV_of_the_conduction_band_bottom_percent": {"Ce 4f": 97, "O 2p": 1, "Ra 6d": 1}, "shares_of_the_highest_filled_state_percent": {"O 2p": 88, "Ce 4f": 2, "Ra 6d": 1, "Ce 5d": 1, "the rest": 8}, "shares_of_the_lowest_empty_state_percent": {"Ce 4f": 97, "Ra 6d": 2}}, "structure": {"cell": {"a": 6.659, "b": 11.092, "c": 3.739}, "sites": [["Ra", "4g", 0.0599, 0.3227, 0], ["Ce", "2b", 0, 0, 0.5], ["O", "4g", 0.2038, 0.046, 0], ["O", "4h", 0.1327, 0.8195, 0.5]], "relaxed_in": "r²SCAN", "starting_structure": "a guess, made by putting other elements into another crystal's structure, with its cell estimated from like compounds, by learned potentials and a fit to DFT's volumes"}, "ground_state": {"method": "r²SCAN", "program": "our DFT code", "energy_above_hull_meV_per_atom": 23, "magnetic_order": "none"}, "run_times": {"this_property": ["Our DFT code, r²SCAN single point with density of states, 2 runs (14 atoms, 84 k-points, 675-point k-mesh for the density of states): 31 to 73 s each on 16 vCPUs (Intel Xeon).", "Of these, the runs added for the analysis of the shells (methods run: r²SCAN) used 8.3 vCPU-minutes.", "Of these, the runs added for the analysis of the band edges (methods run: r²SCAN) used 19 vCPU-minutes.", "A calculation may also rest on runs that weren't added for it."]}}